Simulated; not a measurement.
{"series": "Selective deposition: RuO₄ [ruthenium tetroxide] on a layer of SiPh(OMe)₃ [trimethoxy(phenyl)silane] on each surface", "what_changes": "the surface", "about": "These values are gathered from the members' own records, and the series may have further members that aren't given here. A pair of members is compared in the methods that have both. The methods disagree on it if two put it in opposite orders, each by more than any stated margin, and it's otherwise too close to tell if one is within that margin. Signs are counted likewise. A percentage is null where the mean size is within the margin. Agreement between methods doesn't show that they're right.", "quantities": [{"quantity": "the energy of the fastest reaction's top on the layer with one molecule missing, from the reactants, in eV", "methods_and_checks": ["Plane-wave PAW DFT on slabs in the DFT code. Learned potentials proposed the structures, r²SCAN+rVV10 converged them, and any other method is a single point on those. Energies have no zero-point terms. Each member has the fastest of its searched reactions, by transition-state theory at 250 °C and 10 Pa, so the sort can change along the series. A product can fall back until its by-product leaves, or until a further step uses it up, which is assumed to take a second. An H atom that splits off an arriving molecule on a metal is assumed not to return. The layer is one packing in a small periodic cell, on an ideal slab, and a missing molecule repeats in every cell. A real layer has a range of gaps, and boundaries and dirt, and can spread aside to make room. A co-reactant can also change it, as by hydrolysing a silane's remaining ligands. So these numbers don't say whether a real film grows. No barrier in a layer has been checked against a measurement. Forty cases on layers were searched again, from another seed and with twice the effort. In r²SCAN+rVV10, 76 bound states moved by 0.06 eV on average (5% of the binding), and three were lower by 0.2 to 0.9 eV. 126 reactions' tops moved by 0.15 eV (13% of their mean distance from the gas's level): 12 were lower by 0.2 to 1.3 eV, and 14 higher by 0.2 to 1.0. So the fastest rate at 250 °C moved over a hundredfold on 17 of 75 faces. Both searches share their potentials and their rules for sites, and can miss the same path. These are calculated steps on ideal slabs, and no forecast of whether or where a film grows, even where the methods agree. A rule that we built on such steps called 22 of 50 published cases of selective deposition rightly (44%), where always saying “no selectivity” gets 25."], "members": [{"member": "bare TiN(100)", "note": "RuO₄ → RuO₃* + O*. Somewhere on its path other bonds changed too, or an inhibitor was pushed up.", "r²SCAN+rVV10": -7.43, "rev-vdW-DF2": -6.05, "optB88-vdW": -6.55}]}]}